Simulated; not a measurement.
{"material": "I-42d CaGeN₂(101) on Pnma BaCO₃(100)", "family": "junctions of semiconductors and insulators", "design": {"substrate": "BaCO3", "film": "CaGeN2", "fit": 1}, "method": "One abrupt interface between two stoichiometric slabs in vacuum, at 0 K, with the film strained to the substrate. Indices are on the axes of each space group's standard setting. Each crystal was relaxed beforehand in r²SCAN+rVV10 in VASP. The learned potential PET-MAD ranked its faces and endings, and with D3 chose the arrangement, and but for magnetic metals and some other magnets set the film's thinning and inner displacements and each slab's far face, which DFT holds as they are. r²SCAN+rVV10 in our DFT code (PAW, 480 eV, dipole correction) relaxed up to 6 Å on each side of the interface, and the same atoms of each slab alone, for up to three pairs of endings. The values are those of the pair with the highest work of separation less the cost of its two cuts, which is the potential's less what the bare slabs gain in DFT. Band edges are those of the unstrained bulk crystals in HSE06, plus any spin–orbit shift from r²SCAN in VASP, lined up by the atoms' potentials in each slab's middle, and followed to the interface along any field there.", "check_against_measurements": {"summary": "The valence offsets were compared with published measurements on 103 pairs, whatever face was measured, and the conduction offsets on 40, many of them derived from measured gaps. They were 0.91 and 0.93 eV off (root mean square). Half of the valence offsets were within 0.38 eV, but 19 missed by over 1 eV, and the worst by 3.9 eV. Sorted afterwards, those with a face that is said to be made neutral by a partly filled plane, or with a warning of a field, did no better than predicting no change, and those with a gap of over 6 eV were about 1.2 eV off. The work and the dipole are unchecked. About a fifth of the library was added after this comparison: most of its magnets, ordered alloys and semimetals, every crystal of over 24 atoms, and those with Pr, Nd or a noble gas.", "properties": {"valence offset": {"bar": "missed, with a mean error in a change of 0.92 eV, against a bar of 0.35 and 1.76 for predicting no change", "least_change_taken_as_resolved": "0.95 eV"}, "conduction offset": {"bar": "missed, with a mean error in a change of 0.70 eV, against a bar of 0.35 and 1.42 for predicting no change", "least_change_taken_as_resolved": "0.95 eV"}}}, "warnings": ["Nothing tests how far the two crystals would react in time, or whether this interface could be grown. Other faces, endings or oxygen contents can give very different values."], "caution": "Some of these results are doubtful; see the notes after them.", "substrate": {"formula": "BaCO3", "space_group": "Pnma", "lattice_lengths_A": [6.271, 5.323, 8.919], "face": "(100)", "cells_in_the_ending": 1, "outer_planes_before_relaxing": "CO₃, Ba₂ at 1.0 Å, CO₃ at 2.1 Å", "on_the_relaxed_bare_face": "each element's outermost atom lies at a depth of 0.0 Å for C, 0.0 Å for O and 0.9 Å for Ba", "hse06_gap_eV": 6.26, "r2scan_rvv10_gap_without_spin_orbit_coupling_eV": 4.91, "spin_orbit_coupling_included": true, "bare_ionisation_energy_eV": 6.85, "bare_electron_affinity_eV": 0.58}, "film": {"formula": "CaGeN2", "space_group": "I-42d", "lattice_lengths_A": [5.435, 5.435, 7.067], "face": "(101)", "cells_in_the_ending": 2, "outer_planes_before_relaxing": "N, Ca₂ at 0.5 Å, Ge₂N₂ at 1.5 Å, N₂ at 2.2 Å", "on_the_relaxed_bare_face": "each element's outermost atom lies at a depth of 0.0 Å for N, 0.2 Å for Ca and 1.6 Å for Ge", "note": "The lattice lengths are the unstrained crystal's, and the bare levels the strained film's.", "hse06_gap_eV": 4.01, "r2scan_rvv10_gap_without_spin_orbit_coupling_eV": 3.28, "spin_orbit_coupling_included": true, "bare_ionisation_energy_eV": 3.98, "bare_electron_affinity_eV": -0.03}, "fit": "2 cells of CaGeN₂(101) on 1 of BaCO₃(100), with [010] along [010], in 47.5 Å² and 140 atoms; the film is strained by +0.0% and −2.1% in the plane and +0.8% along its normal", "values": {"valence_offset_eV": 1.97, "conduction_offset_eV": -0.28, "work_of_separation_J_per_m2": 1.26, "shortest_distance_across_A": 2.32, "interface_dipole_eV": -0.9, "alignment": "straddling (type I), with the lower conduction edge in CaGeN₂ and the higher valence edge in CaGeN₂"}, "standard_errors": {}, "definitions": {"valence_offset_eV": "The film's valence edge less the substrate's.", "conduction_offset_eV": "The film's conduction edge less the substrate's.", "work_of_separation_J_per_m2": "The energy to part the interface into two relaxed slabs, with the film still strained.", "shortest_distance_across_A": "The shortest distance between an atom of the substrate and one of the film.", "interface_dipole_eV": "How far joining raises the film's levels against the substrate's, from where a common vacuum level puts them."}, "search": ["the learned potential PET-MAD, with D3's dispersion, relaxed 32 placings of 2 pairs of endings, and has a work of separation of 1.31 J/m² for this one", "BaCO₃ ends, before relaxing and in one cell of its face, in CO₃, Ba₂ at 1.0 Å, CO₃ at 2.1 Å", "CaGeN₂(101) is made neutral by a partly filled outer plane, and ends, before relaxing and in 2 cells of its face, in N, Ca₂ at 0.5 Å, Ge₂N₂ at 1.5 Å, N₂ at 2.2 Å"], "other_endings": ["in the same DFT with CaGeN₂ ending in Ca, N at 0.5 Å, Ca at 1.1 Å, Ge₂N₂ at 2.1 Å, which ranks 0.10 J/m² behind: valence offset +1.97 eV, conduction offset −0.28 eV, dipole −0.89 eV and work of separation 1.26 J/m², with a bare ionisation energy of 3.98 eV for CaGeN₂ and Ca–O nearest across (its joined cell's furthest atom, of Ca, moved 2.54 Å; less sure, for states deep in a bare slab's gap, a rearranged joined cell and a rearranged bare slab)"], "bonding": "shortest distance across 2.32 Å (Ca–O, the film's atom first); contacts within 1.17 times their covalent radii and 0.7 Å of both atoms' shortest: Ca–O 6.3 per nm² at 2.32–2.48 Å, N–Ba 6.3 per nm² at 3.10–3.34 Å", "structure": {"cell_A": [[5.323, 0.0, 0.0], [0.0, 8.919, 0.0], [0.0, 0.0, 53.76]], "symbols": "O O C O Ba Ba O C O O O O C O Ba Ba O C O O C O O O Ba Ba O C O O O O C O Ba Ba O C O O O O C O Ba Ba O C O O C O O O Ba Ba O C O O N Ca Ca N N Ge Ge N N Ge Ge N N Ca Ca N N Ca Ca N N Ge Ge N N Ge Ge N N Ca Ca N N Ca Ca N N Ge Ge N N Ge Ge N N Ca Ca N N Ca Ca N N Ge Ge N N Ge Ge N N Ca Ca N N Ca Ca N N Ge Ge N N Ge Ge N N Ca Ca N", "substrate_atoms": 60, "positions_from_the_learned_potential_A": [[0.22, 1.58, 6.84], [2.45, 1.58, 6.86], [1.33, 2.24, 6.82], [1.34, 3.52, 6.83], [1.33, 8.27, 7.79], [3.99, 3.58, 7.69], [3.99, 8.02, 8.67], [3.99, 6.72, 8.68], [5.11, 6.09, 8.67], [2.87, 6.09, 8.65], [0.22, 2.82, 9.87], [2.45, 2.82, 9.88], [1.33, 2.18, 9.87], [1.33, 0.89, 9.92], [1.33, 5.2, 10.8], [3.99, 0.74, 10.9], [3.99, 5.34, 11.85], [3.99, 6.64, 11.9], [5.11, 7.28, 11.9], [2.87, 7.28, 11.9], [1.33, 2.28, 12.96], [0.21, 1.63, 12.96], [2.45, 1.63, 12.96], [1.33, 3.58, 13.01], [1.33, 8.17, 13.97], [3.99, 3.71, 14.02], [3.99, 8.04, 14.99], [3.99, 6.74, 15.03], [5.11, 6.09, 15.04], [2.87, 6.09, 15.04], [0.21, 2.82, 16.09], [2.45, 2.82, 16.09], [1.33, 2.18, 16.09], [1.33, 0.88, 16.14], [1.33, 5.21, 17.11], [3.99, 0.75, 17.16], [3.99, 5.34, 18.12], [3.99, 6.64, 18.17], [5.11, 7.28, 18.17], [2.87, 7.28, 18.17], [0.21, 1.63, 19.23], [2.45, 1.63, 19.23], [1.33, 2.28, 19.23], [1.33, 3.57, 19.29], [1.33, 8.15, 20.24], [3.99, 3.73, 20.23], [4.0, 8.03, 21.36], [3.99, 6.74, 21.41], [5.11, 6.09, 21.42], [2.87, 6.09, 21.4], [1.36, 2.15, 22.39], [0.24, 2.78, 22.27], [2.47, 2.79, 22.35], [1.36, 0.86, 22.55], [1.31, 5.08, 23.48], [4.03, 0.88, 23.4], [3.93, 5.41, 24.39], [3.95, 6.7, 24.37], [5.06, 7.34, 24.37], [2.84, 7.35, 24.34], [1.01, 0.82, 46.94], [1.54, 2.96, 46.81], [4.45, 8.67, 46.47], [3.13, 1.98, 45.48], [0.33, 6.66, 45.49], [4.66, 5.24, 45.07], [1.79, 0.67, 45.31], [0.13, 3.66, 44.92], [2.76, 8.18, 44.62], [4.47, 2.16, 44.28], [1.82, 6.65, 44.32], [3.1, 5.29, 44.23], [0.5, 0.94, 43.97], [1.82, 3.5, 43.32], [4.58, 8.02, 43.17], [3.61, 2.16, 42.62], [0.95, 6.37, 42.67], [4.48, 4.9, 42.05], [1.91, 0.57, 42.09], [0.54, 3.19, 41.22], [3.2, 7.65, 41.22], [1.86, 6.38, 41.02], [4.52, 1.92, 41.02], [2.78, 4.86, 40.47], [0.12, 0.4, 40.47], [1.86, 3.33, 39.93], [4.53, 7.79, 39.93], [0.54, 6.52, 39.73], [3.2, 2.06, 39.73], [4.52, 4.72, 38.85], [1.86, 0.26, 38.85], [0.95, 3.19, 38.31], [3.61, 7.65, 38.31], [1.86, 6.13, 37.76], [4.52, 1.67, 37.76], [3.2, 4.33, 36.88], [0.54, 8.79, 36.88], [4.52, 7.53, 36.68], [1.86, 3.07, 36.68], [0.12, 6.0, 36.13], [2.78, 1.54, 36.13], [4.53, 4.47, 35.59], [1.86, 0.01, 35.59], [3.2, 7.66, 35.39], [0.54, 3.2, 35.39], [1.86, 5.87, 34.51], [4.52, 1.41, 34.51], [3.61, 4.33, 33.97], [0.95, 8.79, 33.97], [4.52, 7.28, 33.42], [1.86, 2.82, 33.42], [0.54, 5.48, 32.54], [3.2, 1.02, 32.54], [1.86, 8.67, 32.34], [4.52, 4.21, 32.34], [2.78, 7.15, 31.79], [0.12, 2.69, 31.79], [1.86, 5.62, 31.25], [4.53, 1.16, 31.25], [0.54, 8.81, 31.05], [3.2, 4.35, 31.05], [4.5, 7.08, 30.24], [1.89, 2.53, 30.11], [0.96, 5.6, 29.62], [3.6, 0.95, 29.65], [1.86, 8.47, 28.96], [4.57, 3.97, 29.12], [3.16, 6.63, 28.14], [0.46, 2.15, 28.23], [4.43, 0.94, 27.96], [1.87, 5.3, 28.0], [0.11, 8.34, 27.45], [2.76, 3.75, 27.67], [4.71, 6.74, 27.26], [1.76, 2.38, 26.88], [3.07, 1.03, 26.72], [0.41, 5.35, 26.82], [1.39, 8.82, 25.43], [4.43, 3.57, 25.89], [0.96, 2.34, 25.24]], "relaxed_positions_A": [[0.22, 1.58, 6.84], [2.45, 1.58, 6.86], [1.33, 2.24, 6.82], [1.34, 3.52, 6.83], [1.33, 8.27, 7.79], [3.99, 3.58, 7.69], [3.99, 8.02, 8.67], [3.99, 6.72, 8.68], [5.11, 6.09, 8.67], [2.87, 6.09, 8.65], [0.22, 2.82, 9.87], [2.45, 2.82, 9.88], [1.33, 2.18, 9.87], [1.33, 0.89, 9.92], [1.33, 5.2, 10.8], [3.99, 0.74, 10.9], [3.99, 5.34, 11.85], [3.99, 6.64, 11.9], [5.11, 7.28, 11.9], [2.87, 7.28, 11.9], [1.33, 2.28, 12.96], [0.21, 1.63, 12.96], [2.45, 1.63, 12.96], [1.33, 3.58, 13.01], [1.33, 8.17, 13.97], [3.99, 3.71, 14.02], [3.99, 8.04, 14.99], [3.99, 6.74, 15.03], [5.11, 6.09, 15.04], [2.87, 6.09, 15.04], [0.21, 2.82, 16.09], [2.45, 2.82, 16.09], [1.33, 2.18, 16.09], [1.33, 0.88, 16.14], [1.33, 5.21, 17.11], [3.99, 0.75, 17.16], [3.99, 5.34, 18.12], [3.99, 6.64, 18.17], [5.11, 7.28, 18.17], [2.87, 7.28, 18.17], [0.21, 1.63, 19.23], [2.45, 1.63, 19.23], [1.33, 2.28, 19.23], [1.33, 3.57, 19.26], [1.34, 8.14, 20.29], [4.0, 3.73, 20.26], [4.02, 8.03, 21.34], [4.0, 6.73, 21.4], [5.12, 6.08, 21.39], [2.89, 6.09, 21.39], [1.39, 2.13, 22.36], [0.28, 2.75, 22.21], [2.5, 2.78, 22.33], [1.4, 0.84, 22.52], [1.31, 5.05, 23.53], [4.07, 0.9, 23.45], [3.94, 5.38, 24.34], [3.96, 6.67, 24.32], [5.08, 7.31, 24.3], [2.85, 7.32, 24.34], [0.95, 0.86, 46.88], [1.48, 3.0, 46.75], [4.38, 8.71, 46.41], [3.07, 2.02, 45.42], [0.27, 6.7, 45.43], [4.6, 5.28, 45.01], [1.73, 0.7, 45.25], [0.06, 3.69, 44.86], [2.7, 8.22, 44.56], [4.41, 2.19, 44.22], [1.76, 6.69, 44.26], [3.03, 5.33, 44.17], [0.44, 0.98, 43.91], [1.76, 3.53, 43.27], [4.51, 8.05, 43.11], [3.54, 2.2, 42.56], [0.89, 6.41, 42.61], [4.41, 4.94, 41.99], [1.84, 0.6, 42.03], [0.48, 3.23, 41.16], [3.14, 7.69, 41.16], [1.8, 6.42, 40.96], [4.46, 1.96, 40.96], [2.72, 4.89, 40.41], [0.06, 0.43, 40.41], [1.8, 3.37, 39.87], [4.46, 7.82, 39.87], [0.48, 6.56, 39.67], [3.14, 2.1, 39.67], [4.46, 4.76, 38.79], [1.8, 0.3, 38.79], [0.89, 3.23, 38.25], [3.55, 7.69, 38.25], [1.8, 6.17, 37.7], [4.46, 1.71, 37.7], [3.14, 4.37, 36.82], [0.48, 8.83, 36.82], [4.46, 7.56, 36.62], [1.8, 3.1, 36.62], [0.06, 6.04, 36.07], [2.72, 1.58, 36.07], [4.46, 4.51, 35.53], [1.8, 0.05, 35.53], [3.14, 7.7, 35.33], [0.48, 3.24, 35.33], [1.8, 5.9, 34.45], [4.46, 1.45, 34.45], [3.55, 4.37, 33.91], [0.89, 8.83, 33.91], [4.46, 7.31, 33.36], [1.8, 2.85, 33.36], [0.48, 5.52, 32.48], [3.14, 1.06, 32.48], [1.8, 8.71, 32.28], [4.46, 4.25, 32.28], [2.72, 7.18, 31.73], [0.06, 2.72, 31.73], [1.8, 5.65, 31.19], [4.46, 1.2, 31.19], [0.48, 8.84, 30.99], [3.14, 4.38, 30.99], [4.45, 7.1, 30.19], [1.83, 2.56, 30.06], [0.9, 5.63, 29.55], [3.54, 0.99, 29.58], [1.8, 8.47, 28.95], [4.51, 3.99, 29.08], [3.12, 6.66, 28.07], [0.41, 2.2, 28.16], [4.39, 0.96, 27.91], [1.82, 5.33, 27.94], [0.08, 8.36, 27.42], [2.71, 3.77, 27.61], [4.67, 6.76, 27.2], [1.72, 2.39, 26.81], [3.07, 1.07, 26.63], [0.39, 5.38, 26.74], [1.41, 8.77, 25.44], [4.41, 3.56, 25.9], [0.9, 2.31, 25.17]], "largest_force_eV_per_A": 0.215}, "notes_on_the_results": {"warnings": ["Alone, the slab of CaGeN₂ has states deep in its gap, as a face that isn't fully reconstructed does. Its bare levels, the dipole and the work may therefore be far from a real surface's, and so may the line-up where the crystals hardly bond."]}, "run_times": ["structure search with the learned potential PET-MAD and D3 (140 atoms): 384 s on 16 vCPUs (AMD EPYC).", "r²SCAN+rVV10 potentials and edges of a bulk crystal in our DFT code, 2 runs (8 to 20 atoms): 5 to 6 s each on 16 vCPUs (AMD EPYC).", "HSE06 band edges of a bulk crystal in our DFT code, 2 runs (8 to 20 atoms): 8 to 9 s each on 16 vCPUs (AMD EPYC, Intel Xeon).", "r²SCAN+rVV10 relaxation of a slab in our DFT code, 5 runs (60 to 140 atoms): 48 to 416 s each on 16 vCPUs (AMD EPYC, Intel Xeon).", "r²SCAN+rVV10 single point of a slab in our DFT code, 5 runs (60 to 140 atoms): 33 to 227 s each on 16 vCPUs (Intel Xeon)."]}